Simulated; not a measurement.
{"series": "Guests on sites of Ta at the coherent twin boundary on (1 1 2) in bcc Ta", "what_changes": "the guest", "about": "These values are gathered from the members' own records, and the series may have further members that aren't given here. A pair of members is compared in the methods that have both. The methods disagree on it if two put it in opposite orders, each by more than any stated margin, and it's otherwise too close to tell if one is within that margin. Signs are counted likewise. A percentage is null where the mean size is within the margin. Agreement between methods doesn't show that they're right.", "quantities": [{"quantity": "the segregation energy on the site nearest the fault's middle, in eV", "methods_and_checks": ["Each energy is against a site far from the fault, and is negative where the fault binds the guest. r²SCAN relaxed a member in our DFT code, with plane waves and PAW, and any other functional is a single point on that structure, scaled to its own volume but for HSE06 and TASK. These segregation energies haven't been checked against measurements."], "members": [{"member": "a vacancy of Ta", "note": "The two farthest sites differ by 0.026 eV, or 7% of the largest energy near the fault, so the reference is that uncertain. The guest made whole atomic planes slide, by up to 0.22 Å, which a lone guest couldn't do, so its energy there may be too low.", "r2SCAN": 0.004, "PBEsol": -0.058, "RPBE": -0.008}, {"member": "Li on a site of Ta", "note": "The two farthest sites differ by 0.033 eV, or 18% of the largest energy near the fault, so the reference is that uncertain.", "r2SCAN": -0.066, "PBEsol": -0.097, "RPBE": -0.066}, {"member": "Be on a site of Ta", "note": "The two farthest sites differ by 0.033 eV, or 18% of the largest energy near the fault, so the reference is that uncertain.", "r2SCAN": -0.071, "PBEsol": -0.108, "RPBE": -0.066}, {"member": "Mg on a site of Ta", "note": "The two farthest sites differ by 0.030 eV, or 38% of the largest energy near the fault, so the reference is that uncertain.", "r2SCAN": -0.08, "PBEsol": -0.116, "RPBE": -0.086}, {"member": "Al on a site of Ta", "note": "The two farthest sites differ by 0.026 eV, or 28% of the largest energy near the fault, so the reference is that uncertain.", "r2SCAN": -0.094, "PBEsol": -0.127, "RPBE": -0.098}, {"member": "Si on a site of Ta", "r2SCAN": -0.177, "PBEsol": -0.201, "RPBE": -0.174}, {"member": "P on a site of Ta", "note": "The two farthest sites differ by 0.034 eV, or 8% of the largest energy near the fault, so the reference is that uncertain.", "r2SCAN": -0.275, "PBEsol": -0.287, "RPBE": -0.263}, {"member": "S on a site of Ta", "note": "The two farthest sites differ by 0.067 eV, or 15% of the largest energy near the fault, so the reference is that uncertain. The guest lies 0.76 Å off its site at the reference, and not every direction was tried at each site. ", "r2SCAN": -0.356, "PBEsol": -0.355, "RPBE": -0.301}, {"member": "Ca on a site of Ta", "note": "The two farthest sites differ by 0.041 eV, or 18% of the largest energy near the fault, so the reference is that uncertain.", "r2SCAN": -0.234, "PBEsol": -0.244, "RPBE": -0.227}, {"member": "Sc on a site of Ta", "note": "The two farthest sites differ by 0.032 eV, or 19% of the largest energy near the fault, so the reference is that uncertain.", "r2SCAN": -0.166, "PBEsol": -0.175, "RPBE": -0.161}, {"member": "Ti on a site of Ta", "r2SCAN": -0.111, "PBEsol": -0.109, "RPBE": -0.097}, {"member": "V on a site of Ta", "note": "In PBEsol the largest moments at the main sites are 0, 0 and 0 μB, unlike r²SCAN's, so its energies are of another magnetic state. In RPBE the largest moments at the main sites are 0, 0 and 0 μB, unlike r²SCAN's, so its energies are of another magnetic state.", "r2SCAN": 0.023, "PBEsol": -0.003, "RPBE": 0.013}, {"member": "Cr on a site of Ta", "note": "The two farthest sites differ by 0.015 eV, or 31% of the largest energy near the fault, so the reference is that uncertain. In PBEsol the largest moments at the main sites are 0, 0 and 0 μB, unlike r²SCAN's, so its energies are of another magnetic state. In RPBE the largest moments at the main sites are 1.08, 1.74 and 0 μB, unlike r²SCAN's, so its energies are of another magnetic state.", "r2SCAN": 0.01, "PBEsol": 0.089, "RPBE": 0.066}, {"member": "Mn on a site of Ta", "note": "The two farthest sites differ by 0.017 eV, or 27% of the largest energy near the fault, so the reference is that uncertain. In PBEsol the largest moments at the main sites are 0, 1.56 and 0 μB, unlike r²SCAN's, so its energies are of another magnetic state. In RPBE the largest moments at the main sites are 1.95, 2.44 and 1.64 μB, unlike r²SCAN's, so its energies are of another magnetic state.", "r2SCAN": -0.063, "PBEsol": 0.084, "RPBE": 0.023}, {"member": "Fe on a site of Ta", "note": "In PBEsol the largest moments at the main sites are 0, 0 and 0 μB, unlike r²SCAN's, so its energies are of another magnetic state. In RPBE the largest moments at the main sites are 0.47, 1.39 and 0.98 μB, unlike r²SCAN's, so its energies are of another magnetic state.", "r2SCAN": 0.088, "PBEsol": 0.148, "RPBE": 0.156}, {"member": "Co on a site of Ta", "note": "In PBEsol the largest moments at the main sites are 0, 0 and 0 μB, unlike r²SCAN's, so its energies are of another magnetic state. In RPBE the largest moments at the main sites are 0, 0 and 0.82 μB, unlike r²SCAN's, so its energies are of another magnetic state.", "r2SCAN": 0.148, "PBEsol": 0.036, "RPBE": 0.071}, {"member": "Ni on a site of Ta", "r2SCAN": 0.009, "PBEsol": -0.032, "RPBE": 0.005}, {"member": "Cu on a site of Ta", "note": "The two farthest sites differ by 0.027 eV, or 28% of the largest energy near the fault, so the reference is that uncertain.", "r2SCAN": -0.038, "PBEsol": -0.077, "RPBE": -0.041}, {"member": "Zn on a site of Ta", "note": "r²SCAN in VASP gave no result, as its run crashed, or ran out of time or memory. The two farthest sites differ by 0.028 eV, or 32% of the largest energy near the fault, so the reference is that uncertain.", "r2SCAN": -0.059, "PBEsol": -0.099, "RPBE": -0.065}, {"member": "Ga on a site of Ta", "note": "The two farthest sites differ by 0.026 eV, or 29% of the largest energy near the fault, so the reference is that uncertain.", "r2SCAN": -0.086, "PBEsol": -0.123, "RPBE": -0.091}, {"member": "Ge on a site of Ta", "r2SCAN": -0.137, "PBEsol": -0.166, "RPBE": -0.138}, {"member": "Se on a site of Ta", "note": "The two farthest sites differ by 0.032 eV, or 9% of the largest energy near the fault, so the reference is that uncertain.", "r2SCAN": -0.224, "PBEsol": -0.231, "RPBE": -0.198}, {"member": "Y on a site of Ta", "note": "r²SCAN in VASP gave no result, as its run crashed, or ran out of time or memory. The two farthest sites differ by 0.034 eV, or 16% of the largest energy near the fault, so the reference is that uncertain.", "r2SCAN": -0.219, "PBEsol": -0.218, "RPBE": -0.215}, {"member": "Zr on a site of Ta", "r2SCAN": -0.123, "PBEsol": -0.115, "RPBE": -0.115}, {"member": "Nb on a site of Ta", "r2SCAN": 0.05, "PBEsol": 0.046, "RPBE": 0.048}, {"member": "Mo on a site of Ta", "r2SCAN": 0.265, "PBEsol": 0.216, "RPBE": 0.233}, {"member": "Ru on a site of Ta", "r2SCAN": 0.29, "PBEsol": 0.222, "RPBE": 0.243}, {"member": "Rh on a site of Ta", "r2SCAN": 0.162, "PBEsol": 0.109, "RPBE": 0.131}, {"member": "Pd on a site of Ta", "r2SCAN": 0.053, "PBEsol": 0.01, "RPBE": 0.035}, {"member": "Ag on a site of Ta", "r2SCAN": 0.0, "PBEsol": -0.042}, {"member": "Cd on a site of Ta", "r2SCAN": -0.006, "PBEsol": -0.053, "RPBE": -0.026}, {"member": "In on a site of Ta", "r2SCAN": -0.012, "PBEsol": -0.06, "RPBE": -0.034}, {"member": "Sn on a site of Ta", "r2SCAN": -0.046, "PBEsol": -0.087, "RPBE": -0.067}, {"member": "Sb on a site of Ta", "note": "The two farthest sites differ by 0.027 eV, or 22% of the largest energy near the fault, so the reference is that uncertain.", "r2SCAN": -0.1, "PBEsol": -0.13, "RPBE": -0.116}, {"member": "Te on a site of Ta", "note": "The two farthest sites differ by 0.029 eV, or 19% of the largest energy near the fault, so the reference is that uncertain.", "r2SCAN": -0.155, "PBEsol": -0.172, "RPBE": -0.162}, {"member": "La on a site of Ta", "r2SCAN": -0.111, "PBEsol": -0.1, "RPBE": -0.124}, {"member": "Hf on a site of Ta", "r2SCAN": -0.132, "PBEsol": -0.132, "RPBE": -0.129}, {"member": "W on a site of Ta", "r2SCAN": 0.216, "PBEsol": 0.178, "RPBE": 0.191}, {"member": "Re on a site of Ta", "r2SCAN": 0.351, "PBEsol": 0.283, "RPBE": 0.305}, {"member": "Os on a site of Ta", "r2SCAN": 0.333, "PBEsol": 0.263, "RPBE": 0.284}, {"member": "Ir on a site of Ta", "r2SCAN": 0.223, "PBEsol": 0.163, "RPBE": 0.182}, {"member": "Au on a site of Ta", "r2SCAN": 0.042, "PBEsol": -0.008, "RPBE": 0.018}, {"member": "Pb on a site of Ta", "note": "The two farthest sites differ by 0.027 eV, or 18% of the largest energy near the fault, so the reference is that uncertain.", "r2SCAN": -0.006, "PBEsol": -0.057, "RPBE": -0.036}, {"member": "Bi on a site of Ta", "note": "The two farthest sites differ by 0.032 eV, or 20% of the largest energy near the fault, so the reference is that uncertain.", "r2SCAN": -0.047, "PBEsol": -0.087, "RPBE": -0.071}]}, {"quantity": "the segregation energy on the next site, 2.1 Å from the fault's middle, in eV", "methods_and_checks": ["Each energy is against a site far from the fault, and is negative where the fault binds the guest. r²SCAN relaxed a member in our DFT code, with plane waves and PAW, and any other functional is a single point on that structure, scaled to its own volume but for HSE06 and TASK. These segregation energies haven't been checked against measurements."], "members": [{"member": "a vacancy of Ta", "note": "The two farthest sites differ by 0.026 eV, or 7% of the largest energy near the fault, so the reference is that uncertain. The guest made whole atomic planes slide, by up to 0.22 Å, which a lone guest couldn't do, so its energy there may be too low.", "r2SCAN": -0.383, "PBEsol": -0.41, "RPBE": -0.372}, {"member": "Li on a site of Ta", "note": "The two farthest sites differ by 0.033 eV, or 18% of the largest energy near the fault, so the reference is that uncertain.", "r2SCAN": -0.184, "PBEsol": -0.178, "RPBE": -0.166}, {"member": "Be on a site of Ta", "note": "The two farthest sites differ by 0.033 eV, or 18% of the largest energy near the fault, so the reference is that uncertain.", "r2SCAN": -0.185, "PBEsol": -0.185, "RPBE": -0.18}, {"member": "Mg on a site of Ta", "note": "The two farthest sites differ by 0.030 eV, or 38% of the largest energy near the fault, so the reference is that uncertain.", "r2SCAN": -0.01, "PBEsol": -0.02, "RPBE": -0.013}, {"member": "Al on a site of Ta", "note": "The two farthest sites differ by 0.026 eV, or 28% of the largest energy near the fault, so the reference is that uncertain.", "r2SCAN": -0.005, "PBEsol": -0.017, "RPBE": -0.022}, {"member": "Si on a site of Ta", "r2SCAN": -0.172, "PBEsol": -0.172, "RPBE": -0.184}, {"member": "P on a site of Ta", "note": "The two farthest sites differ by 0.034 eV, or 8% of the largest energy near the fault, so the reference is that uncertain.", "r2SCAN": -0.403, "PBEsol": -0.4, "RPBE": -0.402}, {"member": "S on a site of Ta", "note": "The two farthest sites differ by 0.067 eV, or 15% of the largest energy near the fault, so the reference is that uncertain. The guest lies 0.76 Å off its site at the reference, and not every direction was tried at each site. ", "r2SCAN": -0.436, "PBEsol": -0.417, "RPBE": -0.344}, {"member": "Ca on a site of Ta", "note": "The two farthest sites differ by 0.041 eV, or 18% of the largest energy near the fault, so the reference is that uncertain.", "r2SCAN": -0.226, "PBEsol": -0.198, "RPBE": -0.178}, {"member": "Sc on a site of Ta", "note": "The two farthest sites differ by 0.032 eV, or 19% of the largest energy near the fault, so the reference is that uncertain.", "r2SCAN": -0.115, "PBEsol": -0.105, "RPBE": -0.096}, {"member": "Ti on a site of Ta", "r2SCAN": -0.065, "PBEsol": -0.067, "RPBE": -0.063}, {"member": "V on a site of Ta", "note": "In PBEsol the largest moments at the main sites are 0, 0 and 0 μB, unlike r²SCAN's, so its energies are of another magnetic state. In RPBE the largest moments at the main sites are 0, 0 and 0 μB, unlike r²SCAN's, so its energies are of another magnetic state.", "r2SCAN": -0.04, "PBEsol": -0.066, "RPBE": -0.064}, {"member": "Cr on a site of Ta", "note": "The two farthest sites differ by 0.015 eV, or 31% of the largest energy near the fault, so the reference is that uncertain. In PBEsol the largest moments at the main sites are 0, 0 and 0 μB, unlike r²SCAN's, so its energies are of another magnetic state. In RPBE the largest moments at the main sites are 1.08, 1.74 and 0 μB, unlike r²SCAN's, so its energies are of another magnetic state.", "RPBE": -0.09}, {"member": "Mn on a site of Ta", "note": "The two farthest sites differ by 0.017 eV, or 27% of the largest energy near the fault, so the reference is that uncertain. In PBEsol the largest moments at the main sites are 0, 1.56 and 0 μB, unlike r²SCAN's, so its energies are of another magnetic state. In RPBE the largest moments at the main sites are 1.95, 2.44 and 1.64 μB, unlike r²SCAN's, so its energies are of another magnetic state.", "r2SCAN": 0.027, "PBEsol": -0.043, "RPBE": -0.028}, {"member": "Fe on a site of Ta", "note": "In PBEsol the largest moments at the main sites are 0, 0 and 0 μB, unlike r²SCAN's, so its energies are of another magnetic state. In RPBE the largest moments at the main sites are 0.47, 1.39 and 0.98 μB, unlike r²SCAN's, so its energies are of another magnetic state.", "r2SCAN": -0.023, "PBEsol": 0.019, "RPBE": 0.008}, {"member": "Co on a site of Ta", "note": "In PBEsol the largest moments at the main sites are 0, 0 and 0 μB, unlike r²SCAN's, so its energies are of another magnetic state. In RPBE the largest moments at the main sites are 0, 0 and 0.82 μB, unlike r²SCAN's, so its energies are of another magnetic state.", "r2SCAN": -0.035, "PBEsol": 0.03, "RPBE": 0.022}, {"member": "Ni on a site of Ta", "r2SCAN": 0.012, "PBEsol": -0.01, "RPBE": -0.002}, {"member": "Cu on a site of Ta", "note": "The two farthest sites differ by 0.027 eV, or 28% of the largest energy near the fault, so the reference is that uncertain.", "r2SCAN": -0.05, "PBEsol": -0.067, "RPBE": -0.054}, {"member": "Zn on a site of Ta", "note": "r²SCAN in VASP gave no result, as its run crashed, or ran out of time or memory. The two farthest sites differ by 0.028 eV, or 32% of the largest energy near the fault, so the reference is that uncertain.", "r2SCAN": -0.056, "PBEsol": -0.072, "RPBE": -0.06}, {"member": "Ga on a site of Ta", "note": "The two farthest sites differ by 0.026 eV, or 29% of the largest energy near the fault, so the reference is that uncertain.", "r2SCAN": -0.057, "PBEsol": -0.07, "RPBE": -0.064}, {"member": "Ge on a site of Ta", "r2SCAN": -0.131, "PBEsol": -0.14, "RPBE": -0.139}, {"member": "Se on a site of Ta", "note": "The two farthest sites differ by 0.032 eV, or 9% of the largest energy near the fault, so the reference is that uncertain.", "r2SCAN": -0.358, "PBEsol": -0.338, "RPBE": -0.334}, {"member": "Y on a site of Ta", "note": "r²SCAN in VASP gave no result, as its run crashed, or ran out of time or memory. The two farthest sites differ by 0.034 eV, or 16% of the largest energy near the fault, so the reference is that uncertain.", "r2SCAN": -0.186, "PBEsol": -0.152, "RPBE": -0.147}, {"member": "Zr on a site of Ta", "r2SCAN": -0.089, "PBEsol": -0.072, "RPBE": -0.07}, {"member": "Nb on a site of Ta", "r2SCAN": -0.042, "PBEsol": -0.033, "RPBE": -0.036}, {"member": "Mo on a site of Ta", "r2SCAN": -0.003, "PBEsol": 0.0, "RPBE": -0.005}, {"member": "Ru on a site of Ta", "r2SCAN": 0.1, "PBEsol": 0.09, "RPBE": 0.08}, {"member": "Rh on a site of Ta", "r2SCAN": 0.136, "PBEsol": 0.12, "RPBE": 0.107}, {"member": "Pd on a site of Ta", "r2SCAN": 0.134, "PBEsol": 0.115, "RPBE": 0.102}, {"member": "Ag on a site of Ta", "r2SCAN": 0.111, "PBEsol": 0.091, "RPBE": 0.082}, {"member": "Cd on a site of Ta", "r2SCAN": 0.121, "PBEsol": 0.097}, {"member": "In on a site of Ta", "r2SCAN": 0.136, "PBEsol": 0.107, "RPBE": 0.103}, {"member": "Sn on a site of Ta", "r2SCAN": 0.103, "PBEsol": 0.077, "RPBE": 0.068}, {"member": "Sb on a site of Ta", "note": "The two farthest sites differ by 0.027 eV, or 22% of the largest energy near the fault, so the reference is that uncertain.", "r2SCAN": 0.023, "PBEsol": 0.004, "RPBE": -0.012}, {"member": "Te on a site of Ta", "note": "The two farthest sites differ by 0.029 eV, or 19% of the largest energy near the fault, so the reference is that uncertain.", "r2SCAN": -0.078, "PBEsol": -0.088, "RPBE": -0.107}, {"member": "La on a site of Ta", "r2SCAN": -0.119, "PBEsol": -0.101, "RPBE": -0.111}, {"member": "Hf on a site of Ta", "r2SCAN": -0.045, "PBEsol": -0.039, "RPBE": -0.034}, {"member": "W on a site of Ta", "r2SCAN": 0.027, "PBEsol": 0.027, "RPBE": 0.021}, {"member": "Re on a site of Ta", "r2SCAN": 0.074, "PBEsol": 0.069, "RPBE": 0.06}, {"member": "Os on a site of Ta", "r2SCAN": 0.131, "PBEsol": 0.12, "RPBE": 0.107}, {"member": "Ir on a site of Ta", "r2SCAN": 0.182, "PBEsol": 0.165, "RPBE": 0.147}, {"member": "Au on a site of Ta", "r2SCAN": 0.184, "PBEsol": 0.158, "RPBE": 0.139}, {"member": "Pb on a site of Ta", "note": "The two farthest sites differ by 0.027 eV, or 18% of the largest energy near the fault, so the reference is that uncertain.", "r2SCAN": 0.133, "PBEsol": 0.103}, {"member": "Bi on a site of Ta", "note": "The two farthest sites differ by 0.032 eV, or 20% of the largest energy near the fault, so the reference is that uncertain.", "r2SCAN": 0.072, "PBEsol": 0.049, "RPBE": 0.034}]}]}